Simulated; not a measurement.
{"formula": "Ti5Ge4", "space_group": "P4_12_12", "property": "orbital make-up of the electronic states", "method": {"name": "r²SCAN, with Löwdin's projections of the states", "program": "our DFT code", "known_error": "In our tests on 61 crystals, our DFT code and VASP agreed within 0.05 eV on a centre and 1 point on a share nine times in ten, but another choice of orbitals often changes a share by 10 to 60% of itself, and typically moves a centre by 0.1 eV, or by 0.3 for an early metal's d and 0.7 for a metal's p."}, "notes": ["Our DFT code projects the states on free atoms' orbitals, made orthogonal by Löwdin's method, and our own script averages over energy, so counts and shares are approximate.", "A shell's centre is the mean energy of the middle 80% of its filled states, over all its element's atoms, and its marks are the means around their 10% and 90% points. Its count includes its share of the bonds, so a formally empty shell has one too.", "Energies are from the Fermi level, and states are counted down to −17 eV. A shell may have gaps between its marks, so its centre is a mean and needn't be a level. Weight in a distant band can pull a mark far out, and the centre too.", "Densities of states are of both spins, and are converged to about 5%, except beside narrow peaks and in dips. Those at the Fermi level are averaged over about 0.1 eV, so beside a steep edge they take in its tail.", "The rest of the states lies in shells that aren't named, such as most elements' outer s, or in no orbital, as between the atoms. Most metals' empty p shells aren't projected on, so their neighbours' counts and shares take in part of that weight."], "structure": {"cell": {"a": 6.822, "c": 12.369}, "sites": [["Ti", "4a", 0.1683, 0.1683, 0], ["Ti", "8b", 0.005, 0.342, 0.2219], ["Ti", "8b", 0.0039, 0.8434, 0.1215], ["Ge", "8b", 0.0354, 0.3017, 0.8168], ["Ge", "8b", 0.1384, 0.8, 0.9183]], "relaxed_in": "r²SCAN", "starting_structure": "a guess, made by putting other elements into another crystal's structure, and relaxing or resizing it with learned potentials"}, "values": {"filled_shells": {"Ti 3d": {"electrons_per_atom": 3.0, "centre_eV": -1.64, "lower_mark_eV": -5.1, "upper_mark_eV": -0.2}, "Ge 4s": {"electrons_per_atom": 1.4, "centre_eV": -9.14, "lower_mark_eV": -10.9, "upper_mark_eV": -6.1}, "Ge 4p": {"electrons_per_atom": 3.1, "centre_eV": -3.16, "lower_mark_eV": -6.0, "upper_mark_eV": -1.5}}, "states_at_the_fermi_level_per_eV_per_atom": 0.66, "mean_states_per_eV_per_atom_in_ranges_from_the_fermi_level": {"−1.5 to 0 eV": 0.68, "−0.3 to 0 eV": 0.74, "0 to 0.3 eV": 0.51, "0 to 1.5 eV": 0.69}, "shares_at_the_fermi_level_percent": {"Ti 3d": 89, "Ge 4p": 6, "the rest": 5}, "states_at_the_fermi_level_per_eV_per_atom_of_its_element": {"Ti 3d": 1.05, "Ge 4s": 0.006, "Ge 4p": 0.093}}, "ground_state": {"method": "r²SCAN", "program": "our DFT code", "energy_above_hull_meV_per_atom": 0, "magnetic_order": "none"}, "notes_on_the_results": {"notes": ["Within 1.5 eV of the Fermi level the density of states, per eV and atom and averaged over about 0.1 eV, is highest (1.40) at the upper end of that range. Within 1.5 eV of the Fermi level it is lowest (0.24) at +0.50 eV."]}, "run_times": {"this_property": ["Our DFT code, r²SCAN single point with density of states (36 atoms, 75 k-points, 600-point k-mesh for the density of states): 4.9 min on 16 vCPUs (AMD EPYC)."]}}